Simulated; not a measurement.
{"material": "Pbam Bi₂Al₄O₉(100) on I4/mmm Bi₂O₂Se(103)", "family": "junctions of semiconductors and insulators", "design": {"substrate": "Bi2O2Se", "film": "Bi2Al4O9", "fit": 1}, "method": "One abrupt interface between two stoichiometric slabs in vacuum, at 0 K, with the film strained to the substrate. Indices are on the axes of each space group's standard setting. Each crystal was relaxed beforehand in r²SCAN+rVV10 in VASP. The learned potential PET-MAD ranked its faces and endings, and with D3 chose the arrangement, and but for magnetic metals and some other magnets set the film's thinning and inner displacements and each slab's far face, which DFT holds as they are. r²SCAN+rVV10 in our DFT code (PAW, 480 eV, dipole correction) relaxed up to 6 Å on each side of the interface, and the same atoms of each slab alone, for up to three pairs of endings. The values are those of the pair with the highest work of separation less the cost of its two cuts, which is the potential's less what the bare slabs gain in DFT. Band edges are those of the unstrained bulk crystals in HSE06, plus any spin–orbit shift, lined up by the atoms' potentials in each slab's middle, and followed to the interface along any field there. The spin–orbit shifts of Bi₂O₂Se and Bi₂Al₄O₉ are HSE06's own, on that build. They're how far the whole zone's edges move, against the mean potential, when the coupling is turned on.", "check_against_measurements": {"summary": "The valence offsets were compared with published measurements on 103 pairs, whatever face was measured, and the conduction offsets on 40, many of them derived from measured gaps. They were 0.91 and 0.93 eV off (root mean square). Half of the valence offsets were within 0.38 eV, but 19 missed by over 1 eV, and the worst by 3.9 eV. Sorted afterwards, those with a face that is said to be made neutral by a partly filled plane, or with a warning of a field, did no better than predicting no change, and those with a gap of over 6 eV were about 1.2 eV off. The work and the dipole are unchecked. About a fifth of the library was added after this comparison: most of its magnets, ordered alloys and semimetals, every crystal of over 24 atoms, and those with Pr, Nd or a noble gas.", "properties": {"valence offset": {"bar": "missed, with a mean error in a change of 0.92 eV, against a bar of 0.35 and 1.76 for predicting no change", "least_change_taken_as_resolved": "0.95 eV"}, "conduction offset": {"bar": "missed, with a mean error in a change of 0.70 eV, against a bar of 0.35 and 1.42 for predicting no change", "least_change_taken_as_resolved": "0.95 eV"}}}, "known_limit": "Our DFT code often warns that a k-mesh, which is shifted off Γ, lacks the crystal's symmetry. For 107 bulk crystals with that warning, the HSE06 gaps were within 0.1 eV of VASP's. Its effect on the slabs is untested.", "warnings": ["Only those faces of Bi₂Al₄O₉ that have small cells were tried, so it may have one of lower energy.", "Nothing tests how far the two crystals would react in time, or whether this interface could be grown. Other faces, endings or oxygen contents can give very different values."], "caution": "Some of these results are doubtful; see the notes after them.", "substrate": {"formula": "Bi2O2Se", "space_group": "I4/mmm", "lattice_lengths_A": [3.884, 3.884, 12.224], "face": "(103)", "cells_in_the_ending": 1, "outer_planes_before_relaxing": "O, BiSe at 0.6 Å, Bi at 0.9 Å, O at 1.4 Å", "on_the_relaxed_bare_face": "each element's outermost atom lies at a depth of 0.0 Å for O, 0.6 Å for Bi and 0.8 Å for Se", "hse06_gap_eV": 0.86, "r2scan_rvv10_gap_without_spin_orbit_coupling_eV": 0.85, "spin_orbit_coupling_included": true, "bare_ionisation_energy_eV": 5.47, "bare_electron_affinity_eV": 4.62}, "film": {"formula": "Bi2Al4O9", "space_group": "Pbam", "lattice_lengths_A": [7.695, 8.102, 5.677], "face": "(100)", "cells_in_the_ending": 1, "outer_planes_before_relaxing": "Bi, AlO₄ at 1.5 Å, Al₂O at 2.6 Å", "on_the_relaxed_bare_face": "each element's outermost atom lies at a depth of 0.0 Å for Bi, 0.9 Å for O and 1.9 Å for Al", "note": "The lattice lengths are the unstrained crystal's, and the bare levels the strained film's.", "hse06_gap_eV": 3.81, "r2scan_rvv10_gap_without_spin_orbit_coupling_eV": 3.17, "spin_orbit_coupling_included": true, "bare_ionisation_energy_eV": 5.95, "bare_electron_affinity_eV": 2.13}, "fit": "2 cells of Bi₂Al₄O₉(100) on 3 of Bi₂O₂Se(103), with [011] along [3-3-1], in 98.4 Å² and 270 atoms; the film is strained by +4.2% and +2.6% in the plane and −2.5% along its normal", "values": {"valence_offset_eV": -1.0, "conduction_offset_eV": 1.95, "work_of_separation_J_per_m2": 0.41, "shortest_distance_across_A": 2.16, "interface_dipole_eV": -0.53, "alignment": "straddling (type I), with the lower conduction edge in Bi₂O₂Se and the higher valence edge in Bi₂O₂Se"}, "standard_errors": {}, "definitions": {"valence_offset_eV": "The film's valence edge less the substrate's.", "conduction_offset_eV": "The film's conduction edge less the substrate's.", "work_of_separation_J_per_m2": "The energy to part the interface into two relaxed slabs, with the film still strained.", "shortest_distance_across_A": "The shortest distance between an atom of the substrate and one of the film.", "interface_dipole_eV": "How far joining raises the film's levels against the substrate's, from where a common vacuum level puts them."}, "search": ["the learned potential PET-MAD, with D3's dispersion, relaxed 32 placings, and has a work of separation of 0.41 J/m² for this one", "Bi₂O₂Se ends, before relaxing and in one cell of its face, in O, BiSe at 0.6 Å, Bi at 0.9 Å, O at 1.4 Å", "Bi₂Al₄O₉ ends, before relaxing and in one cell of its face, in Bi, AlO₄ at 1.5 Å, Al₂O at 2.6 Å"], "other_endings": [], "bonding": "shortest distance across 2.16 Å (O–Bi, the film's atom first); contacts within 1.17 times their covalent radii and 0.7 Å of both atoms' shortest: O–Bi 1.0 per nm² at 2.16 Å, Bi–Se 2.0 per nm² at 2.86–2.91 Å, Bi–Bi 2.0 per nm² at 3.21–3.37 Å", "structure": {"cell_A": [[-5.827, -8.444, 0.0], [5.827, -8.444, 0.0], [0.0, 0.0, 56.0]], "symbols": "O Bi Se Bi O O Bi Se Bi O O Bi Se Bi O O Bi Se Bi O O Bi Se Bi O O Bi Se Bi O O Bi Se Bi O O Bi Se Bi O O Bi Se Bi O O Bi Se Bi O O Bi Se Bi O O Bi Se Bi O O Bi Se Bi O O Bi Se Bi O O Bi Se Bi O O Bi Se Bi O O Bi Se Bi O O Bi Se Bi O O Bi Se Bi O O Bi Se Bi O O Bi Se Bi O O Bi Se Bi O O Bi Se Bi O O Bi Se Bi O Bi Al O O O O Al Al O O O O O Al Bi Bi Al O O O O Al Al O O O O O Al Bi Bi Al O O O O Al Al O O O O O Al Bi Bi Al O O O O Al Al O O O O O Al Bi Bi Al O O O O Al Al O O O O O Al Bi Bi Al O O O O Al Al O O O O O Al Bi Bi Al O O O O Al Al O O O O O Al Bi Bi Al O O O O Al Al O O O O O Al Bi Bi Al O O O O Al Al O O O O O Al Bi Bi Al O O O O Al Al O O O O O Al Bi", "substrate_atoms": 120, "positions_from_the_learned_potential_A": [[-0.03, -1.76, 6.94], [-0.02, -4.0, 7.47], [-1.95, -6.45, 7.74], [3.8, -9.37, 7.77], [-1.96, -3.07, 8.28], [-0.01, -4.31, 9.66], [-0.0, -6.6, 10.07], [0.03, -0.81, 10.3], [-1.95, -3.46, 10.62], [-1.95, -5.65, 11.09], [-0.0, -7.04, 12.45], [3.88, -9.29, 12.99], [-0.0, -3.49, 13.15], [-1.94, -6.13, 13.32], [-1.94, -8.38, 13.86], [3.88, -9.72, 15.26], [-1.94, -3.53, 15.8], [-0.0, -6.17, 15.96], [-0.0, -0.36, 16.13], [-0.0, -2.62, 16.67], [-1.94, -3.96, 18.07], [-1.94, -6.21, 18.61], [3.88, -8.85, 18.78], [-0.0, -3.04, 18.94], [-0.0, -5.3, 19.48], [-1.94, -6.64, 20.88], [-0.0, -0.44, 21.42], [-1.94, -3.08, 21.59], [-0.0, -5.72, 21.76], [-0.0, -7.98, 22.29], [0.02, -0.85, 23.68], [0.03, -3.15, 24.18], [-1.92, -5.79, 24.34], [-0.02, -8.45, 24.56], [3.95, -10.61, 25.12], [-0.0, -3.58, 26.45], [0.01, -5.72, 26.97], [-1.78, -8.81, 27.13], [3.94, -11.02, 27.36], [-1.89, -4.89, 27.88], [-1.97, -10.2, 6.94], [-1.97, -12.44, 7.47], [1.93, -6.45, 7.74], [-3.96, -9.37, 7.77], [1.92, -3.07, 8.28], [-1.95, -12.75, 9.66], [3.88, -6.6, 10.07], [-1.92, -9.25, 10.3], [1.93, -3.46, 10.62], [1.93, -5.65, 11.09], [3.88, -7.04, 12.45], [-3.88, -9.29, 12.99], [-1.94, -11.93, 13.15], [1.94, -6.13, 13.32], [1.94, -8.38, 13.86], [-3.88, -9.72, 15.26], [1.94, -3.53, 15.8], [3.88, -6.17, 15.96], [-1.94, -8.81, 16.13], [-1.94, -11.06, 16.67], [1.94, -3.96, 18.07], [1.94, -6.21, 18.61], [-3.88, -8.85, 18.78], [-1.94, -11.49, 18.94], [-1.94, -13.74, 19.48], [1.94, -6.64, 20.88], [-1.94, -8.89, 21.42], [1.94, -3.08, 21.59], [3.88, -5.72, 21.76], [3.88, -7.98, 22.29], [-2.0, -9.33, 23.69], [-1.9, -11.53, 24.3], [1.88, -5.8, 24.44], [3.93, -8.42, 24.58], [-3.91, -10.68, 25.16], [-1.98, -12.02, 26.56], [-1.39, -14.09, 26.91], [1.72, -8.87, 27.08], [1.95, -2.84, 27.43], [1.69, -4.95, 28.04], [1.91, -10.2, 6.94], [1.92, -12.44, 7.47], [-0.01, -14.9, 7.74], [-0.08, -9.37, 7.77], [-0.02, -11.51, 8.28], [1.93, -12.75, 9.66], [-3.89, -6.6, 10.07], [1.97, -9.25, 10.3], [-0.01, -11.91, 10.62], [-0.01, -14.09, 11.09], [-3.88, -7.04, 12.45], [-0.0, -9.29, 12.99], [1.94, -11.93, 13.15], [-0.0, -14.57, 13.32], [-0.0, -16.82, 13.86], [-0.0, -9.72, 15.26], [-0.0, -11.97, 15.8], [-3.88, -6.17, 15.96], [1.94, -8.81, 16.13], [1.94, -11.06, 16.67], [-0.0, -12.4, 18.07], [-0.0, -14.65, 18.61], [-0.0, -8.85, 18.78], [1.94, -11.49, 18.94], [1.94, -13.74, 19.48], [-0.0, -15.08, 20.88], [1.94, -8.89, 21.42], [-0.0, -11.53, 21.59], [-3.88, -5.72, 21.76], [-3.88, -7.98, 22.29], [1.99, -9.29, 23.7], [1.9, -11.48, 24.23], [-0.02, -14.15, 24.46], [-3.92, -8.47, 24.63], [-0.0, -10.64, 24.92], [2.09, -11.9, 26.44], [-3.73, -5.51, 26.8], [-0.01, -0.12, 27.12], [-0.07, -10.42, 28.48], [0.29, -13.48, 27.95], [-3.2, -10.03, 49.06], [-0.29, -11.2, 47.0], [2.61, -8.32, 47.92], [5.53, -8.25, 47.7], [-1.8, -10.69, 47.72], [1.2, -10.69, 47.74], [1.13, -8.57, 46.75], [-1.73, -8.56, 46.75], [-0.3, -12.84, 46.5], [-4.73, -7.05, 45.69], [4.13, -7.05, 45.7], [-0.28, -9.87, 45.7], [-3.21, -9.28, 45.65], [-0.3, -14.34, 45.6], [-3.21, -11.53, 45.38], [2.62, -7.31, 44.18], [-0.29, -10.24, 43.95], [2.62, -5.13, 44.01], [-0.29, -13.76, 43.93], [1.16, -11.3, 43.79], [-1.74, -11.3, 43.8], [-1.68, -13.07, 42.9], [1.09, -13.07, 42.9], [-0.3, -8.85, 42.9], [4.1, -6.37, 41.97], [1.14, -14.81, 41.97], [-0.3, -12.35, 41.86], [2.62, -4.07, 41.8], [-0.3, -15.92, 41.82], [-3.21, -10.34, 41.66], [2.62, -6.12, 40.39], [-0.29, -11.69, 40.23], [2.62, -8.29, 40.25], [5.53, -8.13, 40.19], [-1.73, -10.59, 40.08], [1.14, -10.59, 40.08], [1.09, -8.84, 39.15], [-1.68, -8.84, 39.15], [-0.3, -13.07, 39.15], [-4.69, -7.1, 38.21], [4.1, -7.1, 38.22], [-0.29, -9.56, 38.11], [-3.21, -9.4, 38.05], [-0.29, -14.44, 38.07], [-3.21, -11.58, 37.9], [2.62, -7.35, 36.64], [-0.29, -10.22, 36.48], [2.62, -5.18, 36.49], [-0.29, -13.78, 36.44], [1.14, -11.33, 36.33], [-1.73, -11.32, 36.33], [-1.68, -13.07, 35.4], [1.09, -13.07, 35.39], [-0.3, -8.85, 35.39], [4.09, -6.38, 34.49], [1.15, -14.82, 34.5], [-0.3, -12.35, 34.36], [2.63, -4.12, 34.28], [-0.29, -15.89, 34.38], [-3.19, -10.37, 34.05], [2.61, -6.14, 32.93], [-0.28, -11.74, 32.7], [2.59, -8.4, 32.67], [-0.26, -16.34, 32.68], [-1.67, -10.59, 32.5], [1.09, -10.58, 32.51], [1.19, -8.98, 31.5], [-1.78, -9.0, 31.49], [-0.26, -13.23, 31.8], [-4.61, -7.1, 30.86], [4.04, -7.07, 30.9], [-0.27, -9.5, 30.42], [-3.25, -9.38, 30.32], [-0.27, -14.91, 31.47], [2.73, -7.35, 29.27], [2.62, -10.03, 49.06], [-0.29, -2.76, 47.0], [-3.21, -8.32, 47.92], [-0.3, -8.25, 47.7], [4.03, -10.69, 47.72], [1.2, -2.25, 47.74], [-4.69, -8.57, 46.75], [4.09, -8.56, 46.75], [-0.3, -4.4, 46.5], [1.1, -7.05, 45.69], [-1.7, -7.05, 45.7], [-0.28, -1.42, 45.7], [2.62, -9.28, 45.65], [-0.3, -5.9, 45.6], [2.62, -11.53, 45.38], [-3.21, -7.31, 44.18], [-0.29, -1.8, 43.95], [-3.21, -5.13, 44.01], [-0.29, -5.31, 43.93], [1.16, -2.86, 43.79], [-1.74, -2.85, 43.8], [-1.68, -4.62, 42.9], [1.09, -4.62, 42.9], [5.53, -8.85, 42.9], [-1.73, -6.37, 41.97], [1.14, -6.37, 41.97], [-0.3, -3.91, 41.86], [2.62, -12.51, 41.8], [-0.3, -7.47, 41.82], [2.62, -10.34, 41.66], [-3.21, -6.12, 40.39], [-0.29, -3.25, 40.23], [-3.21, -8.29, 40.25], [-0.3, -8.13, 40.19], [4.1, -10.59, 40.08], [1.14, -2.14, 40.08], [-4.73, -8.84, 39.15], [4.14, -8.84, 39.15], [-0.3, -4.62, 39.15], [1.14, -7.1, 38.21], [-1.73, -7.1, 38.22], [-0.29, -1.11, 38.11], [2.62, -9.4, 38.05], [-0.29, -5.99, 38.07], [2.62, -11.58, 37.9], [-3.21, -7.35, 36.64], [-0.29, -1.77, 36.48], [-3.21, -5.18, 36.49], [-0.29, -5.34, 36.44], [1.14, -2.88, 36.33], [-1.73, -2.88, 36.33], [-1.68, -4.62, 35.4], [1.09, -4.62, 35.39], [5.53, -8.85, 35.39], [-1.73, -6.41, 34.49], [1.13, -6.4, 34.49], [-0.3, -3.93, 34.35], [2.61, -12.57, 34.27], [-0.29, -7.48, 34.32], [2.6, -10.36, 34.05], [-3.2, -6.15, 32.92], [-0.32, -3.32, 32.69], [-3.19, -8.42, 32.67], [-0.29, -7.91, 32.54], [4.11, -10.61, 32.56], [1.1, -2.19, 32.58], [-4.73, -9.05, 31.56], [4.09, -9.03, 31.5], [-0.37, -4.83, 31.78], [1.14, -7.11, 30.62], [-1.78, -7.21, 30.61], [-0.31, -1.01, 30.58], [2.62, -9.26, 30.29], [-0.34, -6.46, 31.29], [-3.38, -7.59, 29.23]], "relaxed_positions_A": [[-0.03, -1.76, 6.94], [-0.02, -4.0, 7.47], [-1.95, -6.45, 7.74], [3.8, -9.37, 7.77], [-1.96, -3.07, 8.28], [-0.01, -4.31, 9.66], [-0.0, -6.6, 10.07], [0.03, -0.81, 10.3], [-1.95, -3.46, 10.62], [-1.95, -5.65, 11.09], [0.0, -7.04, 12.45], [3.88, -9.29, 12.99], [0.0, -3.49, 13.15], [-1.94, -6.13, 13.32], [-1.94, -8.38, 13.86], [3.88, -9.72, 15.26], [-1.94, -3.53, 15.8], [0.0, -6.17, 15.96], [0.0, -0.36, 16.13], [0.0, -2.62, 16.67], [-1.94, -3.96, 18.07], [-1.94, -6.21, 18.61], [3.88, -8.85, 18.78], [0.0, -3.04, 18.94], [0.0, -5.3, 19.48], [-1.94, -6.64, 20.88], [0.0, -0.44, 21.42], [-1.94, -3.08, 21.59], [0.0, -5.72, 21.76], [0.0, -7.98, 22.29], [0.01, -0.85, 23.68], [0.02, -3.13, 24.21], [-1.92, -5.79, 24.36], [-0.02, -8.44, 24.56], [3.95, -10.6, 25.14], [-0.01, -3.57, 26.47], [0.01, -5.7, 26.99], [-1.79, -8.8, 27.13], [3.93, -11.01, 27.38], [-1.9, -4.89, 27.89], [-1.97, -10.2, 6.94], [-1.97, -12.44, 7.47], [1.93, -6.45, 7.74], [-3.96, -9.37, 7.77], [1.92, -3.07, 8.28], [-1.95, -12.75, 9.66], [3.88, -6.6, 10.07], [-1.92, -9.25, 10.3], [1.93, -3.46, 10.62], [1.93, -5.65, 11.09], [3.88, -7.04, 12.45], [-3.88, -9.29, 12.99], [-1.94, -11.93, 13.15], [1.94, -6.13, 13.32], [1.94, -8.38, 13.86], [-3.88, -9.72, 15.26], [1.94, -3.53, 15.8], [3.88, -6.17, 15.96], [-1.94, -8.81, 16.13], [-1.94, -11.06, 16.67], [1.94, -3.96, 18.07], [1.94, -6.21, 18.61], [-3.88, -8.85, 18.78], [-1.94, -11.49, 18.94], [-1.94, -13.74, 19.48], [1.94, -6.64, 20.88], [-1.94, -8.89, 21.42], [1.94, -3.08, 21.59], [3.88, -5.72, 21.76], [3.88, -7.98, 22.29], [-2.0, -9.33, 23.69], [-1.9, -11.52, 24.31], [1.87, -5.8, 24.46], [3.93, -8.41, 24.57], [-3.91, -10.67, 25.17], [-1.98, -12.01, 26.56], [-1.41, -14.07, 26.92], [1.73, -8.88, 27.07], [1.95, -2.82, 27.44], [1.71, -4.94, 28.05], [1.91, -10.2, 6.94], [1.92, -12.44, 7.47], [-0.01, -14.9, 7.74], [-0.08, -9.37, 7.77], [-0.02, -11.51, 8.28], [1.93, -12.75, 9.66], [-3.89, -6.6, 10.07], [1.97, -9.25, 10.3], [-0.01, -11.91, 10.62], [-0.01, -14.09, 11.09], [-3.88, -7.04, 12.45], [0.0, -9.29, 12.99], [1.94, -11.93, 13.15], [0.0, -14.57, 13.32], [0.0, -16.82, 13.86], [0.0, -9.72, 15.26], [0.0, -11.97, 15.8], [-3.88, -6.17, 15.96], [1.94, -8.81, 16.13], [1.94, -11.06, 16.67], [0.0, -12.4, 18.07], [0.0, -14.65, 18.61], [0.0, -8.85, 18.78], [1.94, -11.49, 18.94], [1.94, -13.74, 19.48], [0.0, -15.08, 20.88], [1.94, -8.89, 21.42], [0.0, -11.53, 21.59], [-3.88, -5.72, 21.76], [-3.88, -7.98, 22.29], [1.99, -9.29, 23.7], [1.9, -11.47, 24.24], [-0.02, -14.17, 24.47], [-3.92, -8.47, 24.62], [-0.0, -10.64, 24.92], [2.08, -11.9, 26.44], [-3.75, -5.51, 26.82], [-0.0, -0.12, 27.13], [-0.07, -10.41, 28.48], [0.27, -13.44, 27.96], [-3.21, -10.04, 49.06], [-0.29, -11.21, 47.0], [2.61, -8.32, 47.91], [5.53, -8.26, 47.7], [-1.8, -10.7, 47.71], [1.2, -10.7, 47.73], [1.13, -8.58, 46.74], [-1.74, -8.57, 46.75], [-0.3, -12.85, 46.49], [-4.73, -7.06, 45.69], [4.13, -7.06, 45.69], [-0.28, -9.88, 45.7], [-3.21, -9.28, 45.64], [-0.3, -14.35, 45.59], [-3.21, -11.54, 45.37], [2.62, -7.32, 44.18], [-0.29, -10.25, 43.94], [2.62, -5.14, 44.01], [-0.29, -13.76, 43.93], [1.16, -11.31, 43.79], [-1.74, -11.31, 43.8], [-1.68, -13.08, 42.9], [1.09, -13.08, 42.9], [-0.3, -8.86, 42.89], [4.1, -6.38, 41.96], [1.14, -14.82, 41.96], [-0.3, -12.36, 41.86], [2.62, -4.08, 41.8], [-0.3, -15.93, 41.81], [-3.21, -10.35, 41.65], [2.62, -6.13, 40.39], [-0.29, -11.7, 40.23], [2.62, -8.3, 40.24], [5.53, -8.14, 40.18], [-1.73, -10.6, 40.07], [1.14, -10.6, 40.08], [1.09, -8.85, 39.14], [-1.68, -8.85, 39.14], [-0.3, -13.07, 39.15], [-4.69, -7.11, 38.21], [4.1, -7.11, 38.21], [-0.29, -9.56, 38.1], [-3.21, -9.41, 38.05], [-0.29, -14.45, 38.06], [-3.21, -11.58, 37.9], [2.62, -7.36, 36.63], [-0.29, -10.23, 36.47], [2.62, -5.19, 36.49], [-0.29, -13.79, 36.43], [1.14, -11.34, 36.32], [-1.73, -11.33, 36.32], [-1.68, -13.08, 35.39], [1.09, -13.08, 35.39], [-0.3, -8.86, 35.39], [4.09, -6.38, 34.48], [1.15, -14.82, 34.49], [-0.3, -12.36, 34.36], [2.63, -4.13, 34.27], [-0.29, -15.9, 34.39], [-3.19, -10.38, 34.05], [2.61, -6.15, 32.93], [-0.28, -11.74, 32.7], [2.59, -8.4, 32.68], [-0.26, -16.35, 32.69], [-1.67, -10.59, 32.5], [1.09, -10.58, 32.51], [1.19, -8.98, 31.51], [-1.77, -9.01, 31.49], [-0.26, -13.23, 31.8], [-4.61, -7.11, 30.87], [4.03, -7.06, 30.92], [-0.27, -9.51, 30.43], [-3.25, -9.37, 30.32], [-0.27, -14.91, 31.48], [2.74, -7.36, 29.27], [2.62, -10.04, 49.06], [-0.29, -2.77, 47.0], [-3.21, -8.32, 47.91], [-0.3, -8.26, 47.7], [4.03, -10.7, 47.71], [1.2, -2.26, 47.73], [-4.69, -8.58, 46.74], [4.09, -8.57, 46.75], [-0.3, -4.41, 46.49], [1.1, -7.06, 45.69], [-1.7, -7.06, 45.69], [-0.28, -1.43, 45.7], [2.62, -9.28, 45.64], [-0.3, -5.91, 45.59], [2.62, -11.54, 45.37], [-3.21, -7.32, 44.18], [-0.29, -1.81, 43.94], [-3.21, -5.14, 44.01], [-0.29, -5.32, 43.93], [1.16, -2.87, 43.79], [-1.74, -2.86, 43.8], [-1.68, -4.63, 42.9], [1.09, -4.63, 42.9], [5.53, -8.86, 42.89], [-1.73, -6.38, 41.96], [1.14, -6.38, 41.96], [-0.3, -3.92, 41.86], [2.62, -12.52, 41.8], [-0.3, -7.48, 41.81], [2.62, -10.35, 41.65], [-3.21, -6.13, 40.39], [-0.29, -3.26, 40.23], [-3.21, -8.3, 40.24], [-0.3, -8.14, 40.18], [4.1, -10.6, 40.07], [1.14, -2.15, 40.08], [-4.73, -8.85, 39.14], [4.14, -8.85, 39.14], [-0.3, -4.63, 39.15], [1.14, -7.11, 38.21], [-1.73, -7.11, 38.21], [-0.29, -1.12, 38.1], [2.62, -9.41, 38.05], [-0.29, -6.0, 38.06], [2.62, -11.58, 37.9], [-3.21, -7.36, 36.63], [-0.29, -1.78, 36.47], [-3.21, -5.19, 36.49], [-0.29, -5.35, 36.43], [1.14, -2.89, 36.32], [-1.73, -2.89, 36.32], [-1.68, -4.63, 35.39], [1.09, -4.63, 35.39], [5.53, -8.86, 35.39], [-1.73, -6.42, 34.49], [1.14, -6.41, 34.49], [-0.3, -3.95, 34.34], [2.61, -12.57, 34.27], [-0.29, -7.49, 34.32], [2.6, -10.38, 34.06], [-3.2, -6.16, 32.92], [-0.32, -3.32, 32.69], [-3.18, -8.43, 32.68], [-0.29, -7.92, 32.54], [4.12, -10.61, 32.57], [1.1, -2.18, 32.58], [-4.73, -9.04, 31.57], [4.09, -9.03, 31.52], [-0.36, -4.83, 31.77], [1.14, -7.12, 30.61], [-1.78, -7.21, 30.62], [-0.31, -1.0, 30.58], [2.63, -9.26, 30.3], [-0.34, -6.47, 31.29], [-3.38, -7.58, 29.24]], "largest_force_eV_per_A": 0.028}, "notes_on_the_results": {"warnings": ["The joined cell has rearranged, moving an atom of Bi in Bi₂O₂Se by 1.3 Å, and another search could end elsewhere.", "The crystals have begun to react or mix, and the values include that. These atoms have lost at least half of their shortest bonds to their own crystal, and are bonded to the other: 1 Bi of Bi₂O₂Se (from O to O).", "The comparison with measurements had no search of the whole zone, and took every spin–orbit shift from r²SCAN, so it doesn't test how the edges of Bi₂O₂Se and Bi₂Al₄O₉ are found here."]}, "run_times": ["structure search with the learned potential PET-MAD and D3 (270 atoms): 1,126 s on 16 vCPUs (AMD EPYC).", "r²SCAN+rVV10 potentials and edges of a bulk crystal in our DFT code, 2 runs (5 to 30 atoms): 5 to 7 s each on 16 vCPUs (AMD EPYC).", "HSE06 band edges of a bulk crystal in our DFT code (5 atoms): 6 s on 16 vCPUs (AMD EPYC).", "HSE06 band edges of a bulk crystal in our DFT code (30 atoms): 16 s on 60 vCPUs (AMD EPYC).", "r²SCAN+rVV10 relaxation of a slab in our DFT code, 3 runs (120 to 270 atoms): 118 to 422 s each on 16 vCPUs (AMD EPYC).", "r²SCAN+rVV10 single point of a slab in our DFT code, 3 runs (120 to 270 atoms): 47 to 349 s each on 16 vCPUs (AMD EPYC).", "HSE06 band edges of Bi₂O₂Se, at listed points and over the zone, in our DFT code (5 atoms): 14 s on 16 vCPUs (AMD EPYC).", "HSE06 band edges of Bi₂O₂Se over the zone, without and with spin–orbit coupling, each started from r²SCAN, in our DFT code (5 atoms): 34 s on 16 vCPUs (Intel Xeon).", "HSE06 band edges of Bi₂Al₄O₉, at listed points and over the zone, in our DFT code (30 atoms): 19 s on 16 vCPUs (AMD EPYC).", "HSE06 band edges of Bi₂Al₄O₉ over the zone, without and with spin–orbit coupling, each started from r²SCAN, in our DFT code (30 atoms): 317 s on 16 vCPUs (Intel Xeon)."]}